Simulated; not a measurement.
{"formula": "KLuP2S6", "space_group": "P-1", "property": "band gap", "method": {"name": "HSE06, without phonons or spin–orbit coupling, but for the values that name the coupling", "program": "dft", "known_error": "In our tests on 150 semiconductors to which it gave 1 to 4 eV, HSE06 missed the measured gap by 0.3 eV on average, and was up to about 1 eV too narrow in ionic ones."}, "notes": ["Coordinates of k are in the reciprocal axes of the conventional cell."], "structure": {"cell": {"a": 6.989, "b": 7.197, "c": 9.535, "alpha": 86.08, "beta": 86.54, "gamma": 89.1}, "sites": [["K", "2i", 0.0141, 0.0963, 0.248], ["Lu", "2i", 0.4499, 0.6128, 0.2267], ["P", "2i", 0.158, 0.5211, 0.5166], ["P", "2i", 0.4446, 0.8904, 0.9367], ["S", "2i", 0.1778, 0.4882, 0.7287], ["S", "2i", 0.2047, 0.7897, 0.0447], ["S", "2i", 0.2267, 0.7765, 0.43], ["S", "2i", 0.3143, 0.332, 0.4103], ["S", "2i", 0.352, 0.3169, 0.0456], ["S", "2i", 0.4189, 0.0181, 0.7456]], "relaxed_in": "r²SCAN", "starting_structure": "a guess, made by putting other elements into another crystal's structure, and relaxing or resizing it with learned potentials"}, "values": {"band_gap_eV": 3.63, "gap_type": "indirect", "valence_top_at": "zone-boundary point k = (0.5, 0.5, 0)", "conduction_bottom_at": "zone-boundary point k = (0.5, 0, 0.5)", "least_direct_gap_eV": 3.68, "least_direct_gap_at": "zone-boundary point k = (0.5, 0.5, 0)", "band_gap_with_spin_orbit_eV": 3.63}, "ground_state": {"method": "r²SCAN", "program": "dft", "energy_above_hull_meV_per_atom": 0, "band_gap_eV": 2.95, "magnetic_order": "none"}, "notes_on_the_results": {"notes": ["Spin–orbit coupling doesn't change the gap in r²SCAN on this structure, and so is taken not to change HSE06's."]}, "run_times": {"this_property": ["HSE06 single point with band energies (20 atoms, 24 k-points, bands at 5 k-points): 41 s on 32 vCPUs (Intel Xeon).", "r²SCAN+SOC single point with band energies (20 atoms, 24 k-points, with a search for the band edges over many further k-points): 38 s on 16 vCPUs (Intel Xeon).", "Together these used 32 vCPU-minutes.", "Of these, the runs added for a study of the band edges with spin–orbit coupling (methods run: r²SCAN+SOC) used 10 vCPU-minutes.", "A calculation may also rest on runs that weren't added for it."]}}